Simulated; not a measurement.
{"film": "amorphous InGaZnO₄ (cooled at 3 K/ps)", "defect": "an oxygen vacancy", "series": "Oxygen vacancies in amorphous InGaZnO₄ (cooled at 3 K/ps), from site to site", "method": "Plane-wave PAW DFT in our DFT code, at the one k-point (¼, ¼, ¼) and at the film's own fixed lattice. r²SCAN found the structures, with the middle of a smooth cutoff at 330 eV in the searches and then at 540 eV. HSE06, DD-PBE0 and HISS are single points at those structures, at 510 eV. DD-PBE0 has 1/ε∞ = 0.275 of exact exchange, by the film's calculated ε∞, and HISS is a double range-separated hybrid. An even number of electrons was relaxed without spin, and then tested for a lower magnetic state in r²SCAN, but in the hybrids only at saddles with a narrow gap. \"HSE06, relaxed\" is no single point, but has each structure converged again in HSE06. At each charge DFT relaxed starting structures about the site, and for a full shell that stayed there a learned potential proposed more. The lowest form at the site was taken, which needn't be the lowest in the cell. Where hops were searched, it then settled, step by step, into any lower minimum that it reaches with its electrons kept, either over less than 0.2 eV or, if that minimum is no hop away, by a way no higher than its lowest hop. Values are for the settled form unless they say otherwise. A vacancy lies at that O site of the perfect film which is left over when all O are matched to those by the least movement, so it can move while trapped electrons stay on some of the same metals. An ionised one often settles at another site, and its main level then includes that move. Annealing, which wasn't done, would let an ionised one find lower sites and the glass close up further about it, and so raise its levels. A hop moves an O or H by over 1.5 Å to another site, or changes what an H is bonded to. It keeps any trapped electrons at every minimum and saddle on its way, and in r²SCAN has a barrier back of at least 0.15 eV. Its barrier is r²SCAN's highest saddle over the start, with no zero-point energy or correction for images. Where it has several, those within 0.1 eV of that one were tested too, and some lower ones, as where its prefactor is large. Its rate adds the waiting time over any of them that lengthens the wait by a quarter or more in some method. An untested one may still be the slowest. A rate is along that one way, and counts no time in any minimum but the start. A hop's end may fall further. A single hop may be undone, so these aren't the activation energies of diffusion. Climbing-image nudged elastic bands (NEBs) ran towards the likeliest neighbouring minima. A saddle was sought at each hump, and any that converged was relaxed down both sides, until saddles, or NEBs with no hump, joined the two ends, or a few rounds had run. The lowest hops found are given, with each sort of end in turn. Rates are from harmonic transition-state theory with quantum modes and no thermal expansion, times Skodje and Truhlar's tunnelling factor for a parabolic barrier. A prefactor is one saddle's rate divided by exp(−barrier/kT), so it includes the zero-point energy, which the barrier leaves out. Every method's rate has r²SCAN's prefactor, in which any other mode within 15 cm⁻¹ of zero counts as 15. The modes are the whole cell's, at the lower cutoff. Structures and charges are r²SCAN's. In, Ga and Zn count as bonded to O within 2.65, 2.35 and 2.5 Å, and to H within 2.45, 2.2 and 2.25. A bond to O is broken or made if it passes that by 0.15 Å on both sides. Coordinates are in Å from the O, the vacant site, the H or the middle of two H.", "film's_making": "The film is modelled by 8 cubic, periodic and stoichiometric cells of 168 atoms, with no surface and no hydrogen of their own. A learned potential cooled each from a melt, at 3 K/ps from 1,900 to 700 K, at no pressure. r²SCAN relaxed the cells to zero pressure, though a cube keeps a shear stress of about 1 GPa, and aged them: it put a vacancy (neutral, and +2) or a proton at each O, or a hydride beside each metal atom, relaxed, undid that and relaxed again, and kept any form that was over 0.04 eV lower with no O–O or metal–metal bond. A wider search can still find lower ones. A sputtered or ALD film isn't made so, and its structure may differ.", "known_errors": "At 34 sites r²SCAN's search was repeated with twice the effort and another seed. Of their 50 lowest barriers, 37 stayed within 0.05 eV. The rest moved by a median of 24%, and three several-fold, mostly as the defect began in another form. At the full cutoff and with opposite finite differences, 12 hops' r²SCAN prefactors moved by 0.08 of a decade (root mean square; 20%), but the harmonic approximation itself wasn't tested. Converged again in cells eight times as large, in r²SCAN at the lower cutoff, 61 barriers moved by 0.10 eV (root mean square; 12% of their mean), and most where the defect rearranges the film widely. Nine more had saddles whose filled level lay over r²SCAN's conduction edge or within 0.3 eV of it, and at least four of those ionised. Even with their electrons kept at the defect, the nine fell by 25% on average (17% in HSE06 at those structures), and two by over 75%. At the same structures, 31 r²SCAN barriers differed in VASP by 0.05 eV (root mean square; 6%). Against the RPA at the same structures, 36 barriers of defects with H were on average 12% lower in r²SCAN, and 7 to 8% in HSE06 and DD-PBE0, while HISS's scattered by 12%. For 24 of bare vacancies, the root mean square difference was 5% in HSE06 and DD-PBE0, 10% in r²SCAN and 14% in HISS. ", "lab_check": "We found no measured barrier or rate that is known to be this defect's, so these values are unchecked. Models of films' anneals and transistors' drift that were built on like calculations have missed their tests against measurements.", "cell": {"atoms": "In24 Ga24 Zn24 O96", "side_Å": 12.8, "film's_density_g/cm³": 5.88}, "site": "cell 8, site 166 (In3), an O that was chosen at random, apart from its cell's others", "charges": [{"charge": "+2", "start": {"vacant_O_site_in_the_perfect_film": {"its_metals_(and_how_many_O_each_has)": "In at 1.99 Å (6 O), In at 2.09 Å (6 O), In at 2.15 Å (6 O)", "Bader_charge_e": -1.27, "electron's_potential_energy_over_the_mean_at_O_eV": 0.59}}, "search": "14 relaxations at neighbouring places, 23 NEBs and 30 saddles, after pooling with another search in this cell", "hops": [{"hop": "the vacancy moves", "saddles_on_the_way": 2, "film's_change": {"furthest_move": "O by 1.58 Å", "move_over_0.5_Å": "3 O", "bonds_broken": "2 Ga–O and 2 Zn–O", "bonds_made": "1 In–O, 1 Ga–O and 2 Zn–O"}, "saddle": {"its_unstable_mode_moves_most": "O", "moving_O's_metals": "Ga at 1.83 Å (4 O), Zn at 1.99 Å (4 O), Zn at 2.13 Å (4 O)", "atoms_within_3.5_Å_of_the_moving_O_xyz": "O 0.00 0.00 0.00; Ga -1.31 -0.51 1.17; Zn 1.98 -0.07 -0.16; Zn -1.28 0.05 -1.71; Ga 0.54 2.53 0.13; O -2.57 -0.61 -0.21; O 1.98 1.78 -0.71; O -0.44 1.78 -2.16; O -0.86 -2.05 2.07; Zn 0.65 -2.65 -1.46; O 2.40 -1.70 -1.21; O -1.12 2.83 1.08; O 2.94 -0.08 1.64; O -2.37 0.11 2.56", "imaginary_wavenumber_cm⁻¹": 108}, "end": {"metals_about_the_emptied_site": "GaZn3"}, "end_over_the_start_eV": {"r²SCAN": 0.09, "HSE06": 0.02, "DD-PBE0": 0.0, "HISS": -0.15, "HSE06, relaxed": 0.03}, "barrier_eV": {"r²SCAN": 0.47, "HSE06": 0.48, "DD-PBE0": 0.47, "HISS": 0.46, "HSE06, relaxed": 0.47}, "barrier's_range_across_methods": {"eV": 0.01, "percent_of_their_mean": 2}, "zero-point_change_eV": 0.01, "rates": {"100 °C": {"prefactor_THz": 5.2, "log10_of_the_rate_per_second": {"r²SCAN": 6.4, "HSE06": 6.3, "DD-PBE0": 6.3, "HISS": 6.4, "HSE06, relaxed": 6.4}, "range_in_decades": 0.2}, "250 °C": {"prefactor_THz": 5.7, "log10_of_the_rate_per_second": {"r²SCAN": 8.2, "HSE06": 8.2, "DD-PBE0": 8.2, "HISS": 8.3, "HSE06, relaxed": 8.2}, "range_in_decades": 0.1}, "400 °C": {"prefactor_THz": 5.9, "log10_of_the_rate_per_second": {"r²SCAN": 9.3, "HSE06": 9.2, "DD-PBE0": 9.2, "HISS": 9.3, "HSE06, relaxed": 9.2}, "range_in_decades": 0.1}}}, {"hop": "the vacancy moves", "saddles_on_the_way": 2, "at_the_highest": "a rearrangement on the way", "film's_change": {"furthest_move": "O by 1.67 Å", "move_over_0.5_Å": "3 O and 1 Ga", "bonds_broken": "3 In–O and 1 Zn–O", "bonds_made": "2 In–O and 1 Ga–O"}, "saddle": {"its_unstable_mode_moves_most": "O", "moving_O's_metals": "Ga at 1.86 Å (4 O), In at 2.14 Å (5 O), Zn at 2.23 Å (5 O)", "atoms_within_3.5_Å_of_the_moving_O_xyz": "O 0.00 0.00 0.00; Ga 1.36 -0.21 1.25; In -1.91 0.96 -0.03; Zn -0.16 -1.20 -1.88; O -1.76 -0.15 -2.08; In -0.96 -2.29 1.18; O -2.64 -0.95 0.54; O 2.80 -0.74 0.12; O 0.86 -1.67 2.29; O 1.39 1.29 2.29; Zn 2.60 -0.03 -1.73; O -1.29 -2.72 -1.05; O 1.67 -1.68 -2.24", "imaginary_wavenumber_cm⁻¹": 56}, "end": {"metals_about_the_emptied_site": "In2GaZn"}, "end_over_the_start_eV": {"r²SCAN": 0.11, "HSE06": 0.06, "DD-PBE0": 0.05, "HISS": 0.04, "HSE06, relaxed": 0.05}, "barrier_eV": {"r²SCAN": 0.54, "HSE06": 0.53, "DD-PBE0": 0.53, "HISS": 0.57, "HSE06, relaxed": 0.54}, "barrier's_range_across_methods": {"eV": 0.04, "percent_of_their_mean": 8}, "zero-point_change_eV": 0.01, "rates": {"100 °C": {"prefactor_THz": 0.83, "log10_of_the_rate_per_second": {"r²SCAN": 4.7, "HSE06": 4.7, "DD-PBE0": 4.7, "HISS": 4.2, "HSE06, relaxed": 4.6}, "range_in_decades": 0.6}, "250 °C": {"prefactor_THz": 0.86, "log10_of_the_rate_per_second": {"r²SCAN": 6.7, "HSE06": 6.8, "DD-PBE0": 6.8, "HISS": 6.4, "HSE06, relaxed": 6.7}, "range_in_decades": 0.4}, "400 °C": {"prefactor_THz": 0.87, "log10_of_the_rate_per_second": {"r²SCAN": 7.9, "HSE06": 7.9, "DD-PBE0": 7.9, "HISS": 7.6, "HSE06, relaxed": 7.9}, "range_in_decades": 0.3}}}, {"hop": "the vacancy moves", "saddles_on_the_way": 2, "film's_change": {"furthest_move": "O by 2.33 Å", "move_over_0.5_Å": "3 O", "bonds_broken": "1 In–O and 1 Zn–O", "bonds_made": "1 In–O, 1 Ga–O and 1 Zn–O"}, "saddle": {"its_unstable_mode_moves_most": "O", "moving_O's_metals": "In at 1.95 Å (5 O), In at 1.97 Å (5 O)", "atoms_within_3.5_Å_of_the_moving_O_xyz": "O 0.00 0.00 0.00; In -0.66 -1.41 -1.18; In -0.03 1.88 0.60; Ga 1.17 -0.42 2.59; O 1.91 2.12 -0.37; O 1.40 1.36 2.13; O 2.52 -0.89 1.30; O 1.09 -2.70 -0.68; O -0.51 -1.02 2.77; Ga 2.92 0.98 0.91; O -1.07 2.83 -1.12; O -2.03 -0.18 -2.54; In 2.31 0.98 -2.20", "imaginary_wavenumber_cm⁻¹": 111}, "end": {"metals_about_the_emptied_site": "In2Zn2"}, "end_over_the_start_eV": {"r²SCAN": 0.48, "HSE06": 0.45, "DD-PBE0": 0.42, "HISS": 0.35, "HSE06, relaxed": 0.45}, "barrier_eV": {"r²SCAN": 0.99, "HSE06": 0.93, "DD-PBE0": 0.91, "HISS": 0.84, "HSE06, relaxed": 0.94}, "barrier's_range_across_methods": {"eV": 0.15, "percent_of_their_mean": 16}, "zero-point_change_eV": 0.04, "rates": {"100 °C": {"prefactor_THz": 0.22, "log10_of_the_rate_per_second": {"r²SCAN": -2.0, "HSE06": -1.2, "DD-PBE0": -0.9, "HISS": 0.0, "HSE06, relaxed": -1.3}, "range_in_decades": 2.0}, "250 °C": {"prefactor_THz": 0.27, "log10_of_the_rate_per_second": {"r²SCAN": 1.9, "HSE06": 2.5, "DD-PBE0": 2.7, "HISS": 3.3, "HSE06, relaxed": 2.4}, "range_in_decades": 1.4}, "400 °C": {"prefactor_THz": 0.29, "log10_of_the_rate_per_second": {"r²SCAN": 4.0, "HSE06": 4.5, "DD-PBE0": 4.7, "HISS": 5.2, "HSE06, relaxed": 4.5}, "range_in_decades": 1.1}}}, {"hop": "the vacancy moves", "saddles_on_the_way": 2, "film's_change": {"furthest_move": "O by 2.57 Å", "move_over_0.5_Å": "4 O", "bonds_broken": "1 In–O, 2 Ga–O and 1 Zn–O", "bonds_made": "1 In–O, 2 Ga–O and 1 Zn–O"}, "saddle": {"its_unstable_mode_moves_most": "O", "moving_O's_metals": "Ga at 2.04 Å (5 O), Zn at 2.05 Å (5 O), In at 2.07 Å (5 O)", "atoms_within_3.5_Å_of_the_moving_O_xyz": "O 0.00 0.00 0.00; Ga -1.89 -0.44 -0.64; Zn 0.92 -0.11 -1.83; In 0.70 1.32 1.44; O -0.99 -0.70 -2.32; O -1.89 -2.09 0.27; Zn 2.05 -1.77 0.84; O -0.68 0.52 2.80; O 2.75 -0.87 -0.62; In -1.81 -1.02 2.24; O 0.98 1.77 -2.30; O -2.96 0.23 0.81; Ga -0.28 2.77 -1.48; O 0.50 3.15 0.26; Zn -0.41 -3.27 0.24", "imaginary_wavenumber_cm⁻¹": 68}, "end": {"metals_about_the_emptied_site": "InGaZn2"}, "end_over_the_start_eV": {"r²SCAN": 0.97, "HSE06": 0.93, "DD-PBE0": 0.92, "HISS": 0.91, "HSE06, relaxed": 0.92}, "barrier_eV": {"r²SCAN": 1.18, "HSE06": 1.1, "DD-PBE0": 1.09, "HISS": 1.03, "HSE06, relaxed": 1.09}, "barrier's_range_across_methods": {"eV": 0.15, "percent_of_their_mean": 13}, "zero-point_change_eV": 0.03, "rates": {"100 °C": {"prefactor_THz": 8.3, "log10_of_the_rate_per_second": {"r²SCAN": -3.0, "HSE06": -1.9, "DD-PBE0": -1.8, "HISS": -1.0, "HSE06, relaxed": -1.8}, "range_in_decades": 2.0}, "250 °C": {"prefactor_THz": 11.0, "log10_of_the_rate_per_second": {"r²SCAN": 1.7, "HSE06": 2.4, "DD-PBE0": 2.6, "HISS": 3.1, "HSE06, relaxed": 2.5}, "range_in_decades": 1.4}, "400 °C": {"prefactor_THz": 12.0, "log10_of_the_rate_per_second": {"r²SCAN": 4.3, "HSE06": 4.9, "DD-PBE0": 4.9, "HISS": 5.4, "HSE06, relaxed": 4.9}, "range_in_decades": 1.1}}}]}, {"charge": "0", "start": {"vacant_O_site_in_the_perfect_film": {"its_metals_(and_how_many_O_each_has)": "In at 1.99 Å (6 O), In at 2.09 Å (6 O), In at 2.15 Å (6 O)", "Bader_charge_e": -1.27, "electron's_potential_energy_over_the_mean_at_O_eV": 0.59}, "trapped_electrons": {"of_the_highest_filled_level": "In with 3 O has 28% (and gains 0.89 e), In with 5 O has 8% (and gains 0.24 e)", "closest_of_those_metals": "In–In at 3.01 Å, against 3.24 in the perfect film"}}, "search": "15 relaxations at neighbouring places, 12 NEBs and 13 saddles", "ionising": "It can give electrons to the conduction band. In r²SCAN the lowest such way found has its top 0.62 eV over the start. That is only an upper bound, and has no rate, since the band lies well over its true edge at this k-point. That way is lower than any hop that was found at this charge, so in r²SCAN it would probably ionise first.", "hops": [{"hop": "the vacancy moves", "saddles_on_the_way": 1, "film's_change": {"furthest_move": "O by 3.70 Å", "move_over_0.5_Å": "2 O and 1 In", "bonds_broken": "2 In–O, 1 Ga–O and 1 Zn–O", "bonds_made": "4 In–O"}, "saddle": {"its_unstable_mode_moves_most": "O", "moving_O's_metals": "Ga at 2.00 Å (4 O), In at 2.10 Å (5 O), In at 2.20 Å (6 O)", "atoms_within_3.5_Å_of_the_moving_O_xyz": "O 0.00 0.00 0.00; Ga 1.40 0.01 1.42; In -0.28 -0.74 -1.95; In 0.00 2.19 -0.24; O 1.62 1.85 1.18; Zn -2.22 0.31 1.57; O -2.00 1.87 0.38; O 2.86 -0.28 0.19; O 1.40 -2.11 -1.66; O -1.38 -2.53 -1.51; O -2.47 -1.71 1.39", "imaginary_wavenumber_cm⁻¹": 139}, "end": {"trapped_electrons": {"of_the_highest_filled_level": "Ga with 3 O has 24% (and gains 0.75 e), In with 5 O has 13% (and gains 0.46 e)", "closest_of_those_metals": "Ga–In at 2.82 Å, against 3.55 in the perfect film"}, "metals_about_the_emptied_site": "InGaZn"}, "end_over_the_start_eV": {"r²SCAN": 0.53, "HSE06": 0.61, "DD-PBE0": 0.62, "HISS": 0.65, "HSE06, relaxed": 0.61}, "barrier_eV": {"r²SCAN": 1.99, "HSE06": 2.29, "DD-PBE0": 2.44, "HISS": 2.8, "HSE06, relaxed": 2.29}, "barrier's_range_across_methods": {"eV": 0.81, "percent_of_their_mean": 34}, "zero-point_change_eV": -0.08, "rates": {"100 °C": {"prefactor_THz": 290.0, "log10_of_the_rate_per_second": {"DD-PBE0": -18.4, "HISS": -23.4}, "range_in_decades": 5.0}, "250 °C": {"prefactor_THz": 210.0, "log10_of_the_rate_per_second": {"DD-PBE0": -9.1, "HISS": -12.7}, "range_in_decades": 3.6}, "400 °C": {"prefactor_THz": 190.0, "log10_of_the_rate_per_second": {"DD-PBE0": -4.0, "HISS": -6.7}, "range_in_decades": 2.8}}, "notes": ["At the saddle, in r²SCAN, HSE06 and relaxed HSE06, the highest filled level lies over the conduction edge or within 0.3 eV of it, so in a larger cell the band may take its electrons.", "At the saddle, the program warns of gap_may_close in HSE06 and relaxed HSE06."]}]}], "note_on_the_runs": "A run of rough relaxations has up to four, with the time of all and the steps of the longest.", "run_times": ["rough r²SCAN relaxations of a search, in our DFT code, 8 runs (167 atoms): 190 to 740 s each on 8 vCPUs (AMD EPYC, Intel Xeon).", "rough r²SCAN bands, with their saddles and descents, in our DFT code, 35 runs (167 atoms): 123 to 1,434 s each on 8 vCPUs (AMD EPYC, Intel Xeon).", "a rough r²SCAN saddle and its descents, in our DFT code (167 atoms): 397 s on 4 vCPUs (AMD EPYC 9755).", "r²SCAN saddle search and single point, in our DFT code, 6 runs (167 atoms): 225 to 365 s each on 8 vCPUs (AMD EPYC, AMD EPYC 9755).", "single points in HSE06, DD-PBE0, HISS, with the search for lower states, in our DFT code, 2 runs (167 atoms): 37 to 38 s each on one H100.", "HSE06 saddle search and single point, in our DFT code (167 atoms): 29 s on one H100.", "r²SCAN relaxation and single point, in our DFT code, 5 runs (167 atoms): 195 to 236 s each on 8 vCPUs (AMD EPYC, AMD EPYC 9755).", "HSE06 relaxation and single point, in our DFT code (167 atoms): 21 s on one H100.", "the whole cell's rough r²SCAN force constants, by finite differences, in our DFT code, 6 runs (167 atoms): 159 to 177 s each on one H200.", "the whole cell's rough r²SCAN force constants, by finite differences, in our DFT code, 2 runs (167 atoms): 167 to 189 s each on one H100.", "single points in HSE06, DD-PBE0, HISS, with the search for lower states, in our DFT code, 8 runs (167 atoms): 36 to 107 s each on one H200.", "HSE06 saddle search and single point, in our DFT code, 4 runs (167 atoms): 27 to 37 s each on one H200.", "HSE06 relaxation and single point, in our DFT code, 4 runs (167 atoms): 19 to 30 s each on one H200.", "single points in r²SCAN, HSE06, DD-PBE0, HISS, with the search for lower states, in our DFT code, 2 runs (167 atoms): 50 to 58 s each on one H100."]}